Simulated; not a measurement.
{"series": "Wet etching by F⁻, with 3 further water molecules: Si–N(SiH₃)₂, with NH₂ or F on the centre", "what_changes": "the number of F groups on the centre", "about": "These values are gathered from the members' own records, and the series may have further members that aren't given here. A pair of members is compared in the methods that have both. The methods disagree on it if two put it in opposite orders, each by more than any stated margin, and it's otherwise too close to tell if one is within that margin. Signs are counted likewise. A percentage is null where the mean size is within the margin. Agreement between methods doesn't show that they're right.", "quantities": [{"quantity": "the free-energy barrier at 25 °C, in kJ/mol, as the largest rise from the separate reactants, their complex or an intermediate", "methods_and_checks": ["Each cluster is a free molecule, whose name gives the bond that breaks after a dash, or as atoms 1 and 2 of its SMILES, and one step's rate isn't a film's etch rate. The functionals' values are def2-TZVPD single points by PySCF 2.15.1, in SMD water unless another continuum is named, on B3LYP-D4's structures, which a learned potential proposed, and with B3LYP-D4's vibrations. Any CCSD(T) is Psi4 1.11's DLPNO, with MP2's correction to the basis limit and ωB97M-V's solvation. The separate reactants are the cluster alone, and the etchant with its waters, each at 1 mol/L but for water, which is pure. Every method's barrier is along the path whose top is the lowest found by ωB97M-V, though it may start from a minimum beside that path, and every method's highest free energy is on that same path, which needn't be the lowest by the other methods. These calculations missed their check against measurements. ωB97M-V's barriers are 13 kJ/mol (17%) off on average for molecules in water, and order 49 of 53 clearly different pairs rightly, but its differences are about as far off as the measured ones are large. Against films' etch rates it's 27 kJ/mol (30%) off for Si, Ge and their compounds, and 44 (54%) too low for metals' oxides. It orders only 24 of 35 clear pairs of films rightly, and wrongly makes nitride faster than silica in dilute HF, and Ge slower than Si in H₂O₂."]}, {"quantity": "the path's highest free energy above the separate reactants at 25 °C, in kJ/mol", "methods_and_checks": ["Each cluster is a free molecule, whose name gives the bond that breaks after a dash, or as atoms 1 and 2 of its SMILES, and one step's rate isn't a film's etch rate. The functionals' values are def2-TZVPD single points by PySCF 2.15.1, in SMD water unless another continuum is named, on B3LYP-D4's structures, which a learned potential proposed, and with B3LYP-D4's vibrations. Any CCSD(T) is Psi4 1.11's DLPNO, with MP2's correction to the basis limit and ωB97M-V's solvation. The separate reactants are the cluster alone, and the etchant with its waters, each at 1 mol/L but for water, which is pure. Every method's barrier is along the path whose top is the lowest found by ωB97M-V, though it may start from a minimum beside that path, and every method's highest free energy is on that same path, which needn't be the lowest by the other methods. These calculations missed their check against measurements. ωB97M-V's barriers are 13 kJ/mol (17%) off on average for molecules in water, and order 49 of 53 clearly different pairs rightly, but its differences are about as far off as the measured ones are large. Against films' etch rates it's 27 kJ/mol (30%) off for Si, Ge and their compounds, and 44 (54%) too low for metals' oxides. It orders only 24 of 35 clear pairs of films rightly, and wrongly makes nitride faster than silica in dilute HF, and Ge slower than Si in H₂O₂."], "members": [{"member": "Si(NH₂)₃–N(SiH₃)₂", "ωB97M-V": 85.8, "PBE0-D3(BJ)": 83.8, "r²SCAN-D4": 73.4, "LC-ωPBE-D3(BJ)": 98.9, "CCSD(T)": 88.2, "ωB97M-V in C-PCM": 86.9}, {"member": "Si(NH₂)F₂–N(SiH₃)₂", "ωB97M-V": 44.4, "PBE0-D3(BJ)": 50.1, "r²SCAN-D4": 39.4, "LC-ωPBE-D3(BJ)": 52.0, "CCSD(T)": 55.4, "ωB97M-V in C-PCM": 44.9}, {"member": "SiF₃–N(SiH₃)₂", "ωB97M-V": 32.2, "PBE0-D3(BJ)": 36.4, "r²SCAN-D4": 29.6, "LC-ωPBE-D3(BJ)": 35.2, "CCSD(T)": 51.6, "ωB97M-V in C-PCM": 38.9}], "agreement": {"margin": 4.0, "all methods": {"on_each_member's_sign": {"agree": 3, "disagree": 0}, "on_each_pair's_order": {"agree": 2, "disagree": 0, "too_close_to_tell": 1}}, "PBE0-D3(BJ) against ωB97M-V": {"on_each_member's_sign": {"agree": 3, "disagree": 0}, "on_each_pair's_order": {"agree": 3, "disagree": 0}, "mean_difference": 2.63, "mean_absolute_difference_as_percent_of_the_mean_size": 7.3, "mean_absolute_difference_in_changes_between_members_as_percent_of_their_mean_size": 14.4}, "r²SCAN-D4 against ωB97M-V": {"on_each_member's_sign": {"agree": 3, "disagree": 0}, "on_each_pair's_order": {"agree": 3, "disagree": 0}, "mean_difference": -6.67, "mean_absolute_difference_as_percent_of_the_mean_size": 12.3, "mean_absolute_difference_in_changes_between_members_as_percent_of_their_mean_size": 18.3}, "LC-ωPBE-D3(BJ) against ωB97M-V": {"on_each_member's_sign": {"agree": 3, "disagree": 0}, "on_each_pair's_order": {"agree": 3, "disagree": 0}, "mean_difference": 7.9, "mean_absolute_difference_as_percent_of_the_mean_size": 14.6, "mean_absolute_difference_in_changes_between_members_as_percent_of_their_mean_size": 18.8}, "CCSD(T) against ωB97M-V": {"on_each_member's_sign": {"agree": 3, "disagree": 0}, "on_each_pair's_order": {"agree": 2, "disagree": 0, "too_close_to_tell": 1}, "mean_difference": 10.9, "mean_absolute_difference_as_percent_of_the_mean_size": 20.2, "mean_absolute_difference_in_changes_between_members_as_percent_of_their_mean_size": 31.7}, "ωB97M-V in C-PCM against ωB97M-V": {"on_each_member's_sign": {"agree": 3, "disagree": 0}, "on_each_pair's_order": {"agree": 3, "disagree": 0}, "mean_difference": 2.77, "mean_absolute_difference_as_percent_of_the_mean_size": 5.1, "mean_absolute_difference_in_changes_between_members_as_percent_of_their_mean_size": 11.6}}}]}